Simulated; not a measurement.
{"material": "R-3m RbSmO₂(0001) on Cmcm BaPdS₂(110)", "family": "junctions of semiconductors and insulators", "design": {"substrate": "BaPdS2", "film": "RbSmO2", "fit": 1}, "method": "One abrupt interface between two stoichiometric slabs in vacuum, at 0 K, with the film strained to the substrate. Indices are on the axes of each space group's standard setting. Each crystal was relaxed beforehand in r²SCAN+rVV10 in VASP. The learned potential PET-MAD ranked its faces and endings, and with D3 chose the arrangement, and but for magnetic metals and some other magnets set the film's thinning and inner displacements and each slab's far face, which DFT holds as they are. r²SCAN+rVV10 in our DFT code (PAW, 480 eV, dipole correction) relaxed up to 6 Å on each side of the interface, and the same atoms of each slab alone, for up to three pairs of endings. The values are those of the pair with the highest work of separation less the cost of its two cuts, which is the potential's less what the bare slabs gain in DFT. Band edges are those of the unstrained bulk crystals in HSE06, plus any spin–orbit shift from r²SCAN in VASP, lined up by the atoms' potentials in each slab's middle, and followed to the interface along any field there.", "check_against_measurements": {"summary": "The valence offsets were compared with published measurements on 103 pairs, whatever face was measured, and the conduction offsets on 40, many of them derived from measured gaps. They were 0.91 and 0.93 eV off (root mean square). Half of the valence offsets were within 0.38 eV, but 19 missed by over 1 eV, and the worst by 3.9 eV. Sorted afterwards, those with a face that is said to be made neutral by a partly filled plane, or with a warning of a field, did no better than predicting no change, and those with a gap of over 6 eV were about 1.2 eV off. The work and the dipole are unchecked. About a fifth of the library was added after this comparison: most of its magnets, ordered alloys and semimetals, every crystal of over 24 atoms, and those with Pr, Nd or a noble gas.", "properties": {"valence offset": {"bar": "missed, with a mean error in a change of 0.92 eV, against a bar of 0.35 and 1.76 for predicting no change", "least_change_taken_as_resolved": "0.95 eV"}, "conduction offset": {"bar": "missed, with a mean error in a change of 0.70 eV, against a bar of 0.35 and 1.42 for predicting no change", "least_change_taken_as_resolved": "0.95 eV"}}}, "known_limit": "Where our DFT code holds a lanthanide's 4f shell in the core, it uses pslibrary's PAW files with an added f projector. That projector was set by agreement with VASP, so a repeat in VASP isn't wholly independent.", "warnings": ["The 4f electrons of Sm are held in the core, as for a trivalent atom, by pslibrary's PAW files with an added f projector that was set by agreement with VASP.", "Nothing tests how far the two crystals would react in time, or whether this interface could be grown. Other faces, endings or oxygen contents can give very different values."], "caution": "Some of these results are doubtful; see the notes after them.", "substrate": {"formula": "BaPdS2", "space_group": "Cmcm", "lattice_lengths_A": [6.777, 10.667, 5.605], "face": "(110)", "cells_in_the_ending": 1, "outer_planes_before_relaxing": "BaS, S at 1.2 Å, Pd₂ at 2.0 Å, S at 2.8 Å", "on_the_relaxed_bare_face": "each element's outermost atom lies at a depth of 0.0 Å for S, 0.2 Å for Ba and 1.9 Å for Pd", "hse06_gap_eV": 1.2, "r2scan_rvv10_gap_without_spin_orbit_coupling_eV": 0.33, "spin_orbit_coupling_included": true, "bare_ionisation_energy_eV": 4.14, "bare_electron_affinity_eV": 2.94}, "film": {"formula": "RbSmO2", "space_group": "R-3m", "lattice_lengths_A": [3.572, 3.572, 19.51], "face": "(0001)", "cells_in_the_ending": 2, "outer_planes_before_relaxing": "Rb, O₂ at 2.1 Å", "on_the_relaxed_bare_face": "each element's outermost atom lies at a depth of 0.0 Å for Rb, 1.7 Å for O and 2.8 Å for Sm", "note": "The lattice lengths are the unstrained crystal's, and the bare levels the strained film's.", "hse06_gap_eV": 4.88, "r2scan_rvv10_gap_without_spin_orbit_coupling_eV": 3.89, "spin_orbit_coupling_included": true, "bare_ionisation_energy_eV": 2.66, "bare_electron_affinity_eV": -2.22}, "fit": "6 cells of RbSmO₂(0001) on 2 of BaPdS₂(110), with [1-100] along [1-10], in 70.8 Å² and 136 atoms; the film is strained by +4.6% and +2.1% in the plane and −1.5% along its normal", "values": {"valence_offset_eV": 0.23, "conduction_offset_eV": 3.92, "work_of_separation_J_per_m2": 0.31, "shortest_distance_across_A": 3.06, "interface_dipole_eV": -1.24, "alignment": "staggered (type II), with the lower conduction edge in BaPdS₂ and the higher valence edge in RbSmO₂"}, "standard_errors": {}, "definitions": {"valence_offset_eV": "The film's valence edge less the substrate's.", "conduction_offset_eV": "The film's conduction edge less the substrate's.", "work_of_separation_J_per_m2": "The energy to part the interface into two relaxed slabs, with the film still strained.", "shortest_distance_across_A": "The shortest distance between an atom of the substrate and one of the film.", "interface_dipole_eV": "How far joining raises the film's levels against the substrate's, from where a common vacuum level puts them."}, "search": ["the learned potential PET-MAD, with D3's dispersion, relaxed 32 placings, and has a work of separation of 0.41 J/m² for this one", "BaPdS₂ ends, before relaxing and in one cell of its face, in BaS, S at 1.2 Å, Pd₂ at 2.0 Å, S at 2.8 Å", "RbSmO₂(0001) is made neutral by a partly filled outer plane, and ends, before relaxing and in 2 cells of its face, in Rb, O₂ at 2.1 Å", "the potential has no spin, and was given Y in place of Sm"], "other_endings": [], "bonding": "shortest distance across 3.06 Å (Rb–S, the film's atom first); contacts within 1.17 times their covalent radii and 0.7 Å of both atoms' shortest: Rb–S 5.6 per nm² at 3.06–3.66 Å", "structure": {"cell_A": [[0.0, 6.319, 0.0], [-11.21, 0.0, 0.0], [0.0, 0.0, 56.0]], "symbols": "Ba S S Pd Pd S S Ba Ba S S Pd Pd S S Ba Ba S S Pd Pd S S Ba Ba S S Pd Pd S S Ba Ba S S Pd Pd S S Ba Ba S S Pd Pd S S Ba Ba S S Pd Pd S S Ba Ba S S Pd Pd S S Ba Rb O O Sm Sm O O Rb Rb O O Sm Sm O O Rb Rb O O Sm Sm O O Rb Rb O O Sm Sm O O Rb Rb O O Sm Sm O O Rb Rb O O Sm Sm O O Rb Rb O O Sm Sm O O Rb Rb O O Sm Sm O O Rb Rb O O Sm Sm O O Rb", "substrate_atoms": 64, "positions_from_the_learned_potential_A": [[-1.4, 1.13, 7.2], [-1.4, 4.35, 6.99], [-4.2, 6.27, 8.02], [-2.81, 4.51, 8.87], [-5.59, 4.5, 8.86], [-1.4, 2.8, 9.73], [-4.2, 4.59, 10.81], [-4.2, 1.38, 10.92], [-1.4, 4.12, 12.62], [-1.4, 0.94, 12.71], [-4.2, 2.68, 13.81], [-2.8, 0.95, 14.62], [-5.6, 0.95, 14.62], [-1.4, 5.54, 15.43], [-4.2, 0.96, 16.53], [-4.2, 4.1, 16.62], [-1.4, 0.49, 18.34], [-1.4, 3.63, 18.43], [-4.2, 5.36, 19.53], [-2.8, 3.63, 20.34], [-5.6, 3.63, 20.34], [-1.4, 1.9, 21.15], [-4.2, 3.64, 22.25], [-4.2, 0.46, 22.34], [-1.4, 3.2, 23.99], [-1.39, 6.31, 24.08], [-4.21, 1.79, 25.23], [-2.77, 0.07, 26.03], [-5.58, 0.1, 26.18], [-1.39, 4.6, 26.9], [-4.04, 0.24, 27.96], [-4.18, 3.41, 27.79], [-7.0, 1.13, 7.2], [-7.01, 4.35, 6.99], [-9.81, 6.27, 8.02], [-8.41, 4.51, 8.87], [-11.2, 4.5, 8.86], [-7.0, 2.8, 9.73], [-9.81, 4.59, 10.81], [-9.81, 1.38, 10.92], [-7.01, 4.12, 12.62], [-7.01, 0.94, 12.71], [-9.81, 2.68, 13.81], [-8.41, 0.95, 14.62], [0.0, 0.95, 14.62], [-7.01, 5.54, 15.43], [-9.81, 0.96, 16.53], [-9.81, 4.1, 16.62], [-7.01, 0.49, 18.34], [-7.01, 3.63, 18.43], [-9.81, 5.36, 19.53], [-8.41, 3.63, 20.34], [0.0, 3.63, 20.34], [-7.01, 1.9, 21.15], [-9.81, 3.64, 22.25], [-9.81, 0.46, 22.34], [-7.0, 3.2, 24.04], [-7.0, 0.01, 24.26], [-9.79, 1.79, 25.23], [-8.41, 0.1, 26.18], [-0.01, 0.06, 26.03], [-7.0, 4.68, 27.11], [-9.96, 0.24, 27.95], [-9.82, 3.41, 27.78], [-5.12, 5.91, 49.01], [-5.13, 3.99, 47.1], [-3.26, 0.67, 47.24], [-5.14, 1.84, 46.18], [-3.27, 4.96, 46.07], [-5.13, 6.09, 45.0], [-3.26, 2.84, 45.06], [-3.26, 0.76, 42.99], [-5.13, 3.92, 42.99], [-3.26, 4.97, 40.93], [-5.12, 1.81, 40.93], [-3.26, 2.87, 39.78], [-5.12, 6.03, 39.78], [-3.26, 0.77, 38.64], [-5.12, 3.93, 38.64], [-5.13, 1.81, 36.58], [-3.26, 4.97, 36.58], [-5.11, 5.97, 34.63], [-3.25, 2.86, 34.56], [-5.13, 3.85, 33.43], [-3.24, 0.75, 33.48], [-5.15, 1.75, 32.49], [-3.28, 5.01, 32.35], [-5.3, 6.08, 30.68], [-8.86, 5.91, 49.01], [-8.87, 3.99, 47.1], [-6.99, 0.67, 47.24], [-8.88, 1.84, 46.18], [-7.0, 4.96, 46.07], [-8.86, 6.09, 45.0], [-7.0, 2.84, 45.06], [-6.99, 0.76, 42.99], [-8.86, 3.92, 42.99], [-6.99, 4.97, 40.93], [-8.86, 1.81, 40.93], [-6.99, 2.87, 39.78], [-8.86, 6.03, 39.78], [-6.99, 0.77, 38.64], [-8.86, 3.93, 38.64], [-8.86, 1.81, 36.58], [-6.99, 4.97, 36.58], [-8.88, 5.98, 34.63], [-6.99, 2.83, 34.62], [-8.88, 3.86, 33.43], [-7.0, 0.76, 33.58], [-8.86, 1.75, 32.5], [-7.0, 4.98, 32.51], [-8.69, 6.08, 30.67], [-1.39, 5.91, 49.01], [-1.39, 3.99, 47.1], [-10.73, 0.67, 47.24], [-1.4, 1.84, 46.18], [-10.74, 4.96, 46.07], [-1.39, 6.09, 45.0], [-10.73, 2.84, 45.06], [-10.73, 0.76, 42.99], [-1.39, 3.92, 42.99], [-10.73, 4.97, 40.93], [-1.39, 1.81, 40.93], [-10.73, 2.87, 39.78], [-1.39, 6.03, 39.78], [-10.73, 0.77, 38.64], [-1.39, 3.93, 38.64], [-1.39, 1.81, 36.58], [-10.73, 4.97, 36.58], [-1.4, 5.95, 34.58], [-10.75, 2.86, 34.56], [-1.4, 3.87, 33.37], [-10.75, 0.75, 33.48], [-1.39, 1.73, 32.48], [-10.71, 5.0, 32.36], [-1.39, 6.13, 30.37]], "relaxed_positions_A": [[-1.4, 1.13, 7.2], [-1.4, 4.35, 6.99], [-4.2, 6.27, 8.02], [-2.81, 4.51, 8.87], [-5.59, 4.5, 8.86], [-1.4, 2.8, 9.73], [-4.2, 4.59, 10.81], [-4.2, 1.38, 10.92], [-1.4, 4.12, 12.62], [-1.4, 0.94, 12.71], [-4.2, 2.68, 13.81], [-2.8, 0.95, 14.62], [-5.6, 0.95, 14.62], [-1.4, 5.54, 15.43], [-4.2, 0.96, 16.53], [-4.2, 4.1, 16.62], [-1.4, 0.49, 18.34], [-1.4, 3.63, 18.43], [-4.2, 5.36, 19.53], [-2.8, 3.63, 20.34], [-5.6, 3.63, 20.34], [-1.4, 1.9, 21.15], [-4.2, 3.64, 22.25], [-4.2, 0.46, 22.34], [-1.4, 3.18, 24.01], [-1.4, 6.29, 24.05], [-4.22, 1.76, 25.22], [-2.77, 0.04, 26.0], [-5.59, 0.07, 26.16], [-1.4, 4.58, 26.88], [-4.04, 0.2, 27.92], [-4.17, 3.39, 27.8], [-7.0, 1.13, 7.2], [-7.01, 4.35, 6.99], [-9.81, 6.27, 8.02], [-8.41, 4.51, 8.87], [-11.2, 4.5, 8.86], [-7.0, 2.8, 9.73], [-9.81, 4.59, 10.81], [-9.81, 1.38, 10.92], [-7.01, 4.12, 12.62], [-7.01, 0.94, 12.71], [-9.81, 2.68, 13.81], [-8.41, 0.95, 14.62], [0.0, 0.95, 14.62], [-7.01, 5.54, 15.43], [-9.81, 0.96, 16.53], [-9.81, 4.1, 16.62], [-7.01, 0.49, 18.34], [-7.01, 3.63, 18.43], [-9.81, 5.36, 19.53], [-8.41, 3.63, 20.34], [0.0, 3.63, 20.34], [-7.01, 1.9, 21.15], [-9.81, 3.64, 22.25], [-9.81, 0.46, 22.34], [-7.0, 3.2, 24.08], [-7.0, -0.0, 24.25], [-9.79, 1.76, 25.22], [-8.41, 0.07, 26.16], [-0.02, 0.04, 26.0], [-7.0, 4.66, 27.08], [-9.96, 0.2, 27.92], [-9.84, 3.39, 27.8], [-5.13, 5.89, 49.14], [-5.13, 3.97, 47.22], [-3.26, 0.65, 47.37], [-5.14, 1.82, 46.3], [-3.27, 4.94, 46.19], [-5.13, 6.06, 45.13], [-3.27, 2.81, 45.18], [-3.26, 0.74, 43.11], [-5.13, 3.9, 43.11], [-3.26, 4.94, 41.06], [-5.13, 1.78, 41.06], [-3.26, 2.84, 39.91], [-5.13, 6.0, 39.91], [-3.26, 0.74, 38.76], [-5.13, 3.9, 38.76], [-5.13, 1.79, 36.71], [-3.26, 4.95, 36.71], [-5.11, 5.97, 34.7], [-3.24, 2.88, 34.61], [-5.13, 3.86, 33.47], [-3.25, 0.74, 33.55], [-5.15, 1.73, 32.51], [-3.28, 5.02, 32.32], [-5.28, 6.12, 30.69], [-8.87, 5.89, 49.14], [-8.87, 3.97, 47.22], [-7.0, 0.65, 47.37], [-8.88, 1.82, 46.3], [-7.01, 4.94, 46.19], [-8.87, 6.06, 45.13], [-7.0, 2.81, 45.18], [-7.0, 0.74, 43.11], [-8.87, 3.9, 43.11], [-7.0, 4.94, 41.06], [-8.87, 1.78, 41.06], [-7.0, 2.84, 39.91], [-8.87, 6.0, 39.91], [-7.0, 0.74, 38.76], [-8.87, 3.9, 38.76], [-8.87, 1.79, 36.71], [-7.0, 4.95, 36.71], [-8.88, 5.97, 34.7], [-7.0, 2.87, 34.68], [-8.88, 3.86, 33.47], [-7.0, 0.75, 33.66], [-8.85, 1.73, 32.51], [-7.0, 5.0, 32.45], [-8.72, 6.12, 30.69], [-1.39, 5.89, 49.14], [-1.4, 3.97, 47.22], [-10.73, 0.65, 47.37], [-1.41, 1.82, 46.3], [-10.74, 4.94, 46.19], [-1.4, 6.06, 45.13], [-10.74, 2.81, 45.18], [-10.74, 0.74, 43.11], [-1.39, 3.9, 43.11], [-10.73, 4.94, 41.06], [-1.39, 1.78, 41.06], [-10.73, 2.84, 39.91], [-1.39, 6.0, 39.91], [-10.73, 0.74, 38.76], [-1.39, 3.9, 38.76], [-1.39, 1.79, 36.71], [-10.74, 4.95, 36.71], [-1.4, 5.95, 34.65], [-10.76, 2.88, 34.61], [-1.4, 3.87, 33.4], [-10.75, 0.74, 33.55], [-1.39, 1.71, 32.44], [-10.71, 5.02, 32.32], [-1.39, 6.15, 30.43]], "largest_force_eV_per_A": 0.063}, "notes_on_the_results": {"warnings": ["In the slab of RbSmO₂, the elements' potentials have shifted from the bulk's by amounts that differ by 0.41 eV, and their mean places its edges.", "Alone, the slab of RbSmO₂ has states deep in its gap, as a face that isn't fully reconstructed does. Its bare levels, the dipole and the work may therefore be far from a real surface's, and so may the line-up where the crystals hardly bond."]}, "run_times": ["structure search with the learned potential PET-MAD and D3 (136 atoms): 154 s on 16 vCPUs (Intel Xeon).", "r²SCAN+rVV10 potentials and edges of a bulk crystal in our DFT code, 2 runs (4 to 8 atoms): 6 to 9 s each on 16 vCPUs (Intel Xeon).", "HSE06 band edges of a bulk crystal in our DFT code (8 atoms): 12 s on 16 vCPUs (AMD EPYC).", "HSE06 band edges of a bulk crystal in our DFT code (4 atoms): 40 s on 16 vCPUs (AMD EPYC).", "r²SCAN+rVV10 relaxation of a slab in our DFT code, 3 runs (64 to 136 atoms): 175 to 552 s each on 16 vCPUs (AMD EPYC, Intel Xeon).", "r²SCAN+rVV10 single point of a slab in our DFT code, 3 runs (64 to 136 atoms): 45 to 460 s each on 16 vCPUs (AMD EPYC, Intel Xeon)."]}